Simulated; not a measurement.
{"material": "Pm-3n Nb₃Pt(100) on C222₁ Y₃TaO₇(010)", "family": "metals on semiconductors and insulators", "design": {"substrate": "Y3TaO7", "film": "Nb3Pt", "fit": 1}, "method": "One abrupt interface between two stoichiometric slabs in vacuum, at 0 K, with the film strained to the substrate. Indices are on the axes of each space group's standard setting. Each crystal was relaxed beforehand in r²SCAN+rVV10 in VASP. The learned potential PET-MAD ranked its faces and endings, and with D3 chose the arrangement, and but for magnetic metals and some other magnets set the film's thinning and inner displacements and each slab's far face, which DFT holds as they are. r²SCAN+rVV10 in our DFT code (PAW, 480 eV, dipole correction) relaxed up to 6 Å on each side of the interface, and the same atoms of each slab alone, for up to three pairs of endings. The values are those of the pair with the highest work of separation less the cost of its two cuts, which is the potential's less what the bare slabs gain in DFT. Band edges are those of the unstrained bulk crystals in HSE06, plus any spin–orbit shift from r²SCAN in VASP, lined up by the atoms' potentials in each slab's middle, and followed to the interface along any field there.", "check_against_measurements": {"summary": "The barriers were compared with published measurements on 249 pairs, whatever face was measured and with a pair's two barriers related by its measured gap, and were 0.45 eV off for electrons and 0.53 for holes (root mean square), with the largest misses on wide gaps. Their differences between two substrates under one metal beat predicting none, though for electrons only narrowly without the gaps of over 5 eV, but those between two metals on one substrate didn't: they were 0.44 eV off against 0.38, though 70% of those measured at 0.2 eV or more had the right sign. The works were compared with those of 62 pairs, mostly from liquid drops on ceramics or glass and then raised by 28% (the median by which the solid metals' calculated surface energies exceed their liquids' measured surface tensions), and were 0.76 J/m² too high on average, most of all on nitrides, SiC and diamond, and their differences were worse than predicting none (1.04 against 0.54 J/m²). The dipole is unchecked. Where two metals' barriers were calculated to differ by 0.65 eV or more, the measured difference was typically a third of that, so a ranking of metals is the calculation's, and may not hold in real contacts. The 25 electron barriers that were calculated at 0.6 eV or less, with 1.5 eV or more for holes, were 0.5 eV too low on average. About a fifth of the library was added after this comparison: most of its magnets, ordered alloys and semimetals, every crystal of over 24 atoms, and those with Pr, Nd or a noble gas. Eleven electron barriers with those metals, seven of them Cr's, were then 0.77 eV off, or 0.43 without Cr on BN, which was 2.2 eV too low. Three more were stopped unfinished.", "properties": {"electron barrier": {"bar": "missed, with an error in a change of substrate of 0.63 eV, against a bar of 0.40 and 1.31 for predicting no change", "least_change_taken_as_resolved": "0.65 eV"}, "hole barrier": {"bar": "missed, with an error in a change of substrate of 0.80 eV, against a bar of 0.40 and 1.71 for predicting no change", "least_change_taken_as_resolved": "0.8 eV"}}, "failed": {"a barrier's change between two metals on one substrate": "an error of 0.44 eV, against a bar of 0.40 and 0.38 for predicting no change", "work of separation": "an error in a change of 1.04 J/m², against a bar of 0.45 and 0.54 for predicting no change"}}, "known_limit": "Against measurements of liquid metals on crystals with a gap, this method's works of separation did worse than predicting no change. They are those of ideal, clean faces, and can be many times the measured ones, above all on diamond, SiC and nitrides.", "warnings": ["Nothing tests how far the two crystals would react in time, or whether this interface could be grown. Other faces, endings or oxygen contents can give very different values."], "caution": "Some of these results are doubtful; see the notes after them.", "substrate": {"formula": "Y3TaO7", "space_group": "C222_1", "lattice_lengths_A": [7.451, 10.467, 7.424], "face": "(010)", "cells_in_the_ending": 1, "outer_planes_before_relaxing": "O, Y₂ at 1.3 Å, O₅ at 2.5 Å (the cut goes through a plane of O₆, and leaves it partly filled, with O)", "on_the_relaxed_bare_face": "each element's outermost atom lies at a depth of 0.0 Å for O, 1.3 Å for Y and 3.5 Å for Ta", "hse06_gap_eV": 5.07, "r2scan_rvv10_gap_without_spin_orbit_coupling_eV": 4.06, "spin_orbit_coupling_included": true, "bare_ionisation_energy_eV": 7.04, "bare_electron_affinity_eV": 1.97}, "film": {"formula": "Nb3Pt", "space_group": "Pm-3n", "lattice_lengths_A": [5.159, 5.159, 5.159], "face": "(100)", "cells_in_the_ending": 1, "outer_planes_before_relaxing": "Nb, Nb₂Pt at 1.3 Å, Nb at 2.6 Å", "on_the_relaxed_bare_face": "each element's outermost atom lies at a depth of 0.0 Å for Nb and 1.1 Å for Pt", "note": "The lattice lengths are the unstrained crystal's, and the bare levels the strained film's.", "bare_work_function_eV": 3.9}, "fit": "2 cells of Nb₃Pt(100) on 1 of Y₃TaO₇(010), with [01-1] along [001], in 55.3 Å² and 128 atoms; the film is strained by +2.1% and +1.8% in the plane and −1.1% along its normal", "values": {"electron_barrier_eV": 1.21, "hole_barrier_eV": 3.85, "work_of_separation_J_per_m2": 2.39, "shortest_distance_across_A": 2.0, "interface_dipole_eV": 0.71}, "standard_errors": {}, "definitions": {"electron_barrier_eV": "The substrate's conduction edge less the Fermi level.", "hole_barrier_eV": "The Fermi level less the substrate's valence edge.", "work_of_separation_J_per_m2": "The energy to part the interface into two relaxed slabs, with the film still strained.", "shortest_distance_across_A": "The shortest distance between an atom of the substrate and one of the film.", "interface_dipole_eV": "How far joining raises the film's levels against the substrate's, from where a common vacuum level puts them."}, "search": ["the learned potential PET-MAD, with D3's dispersion, relaxed 32 placings of 2 pairs of endings, and has a work of separation of 2.46 J/m² for this one", "Y₃TaO₇ ends, before relaxing and in one cell of its face, in O, Y₂ at 1.3 Å, O₅ at 2.5 Å (the cut goes through a plane of O₆, and leaves it partly filled, with O)", "Nb₃Pt ends, before relaxing and in one cell of its face, in Nb, Nb₂Pt at 1.3 Å, Nb at 2.6 Å"], "other_endings": ["in the same DFT with Nb₃Pt ending in Nb₂Pt, Nb at 1.3 Å, Nb₂Pt at 2.6 Å, which ranks 0.75 J/m² behind: electron barrier 1.14 eV, hole barrier 3.93 eV, dipole +1.28 eV and work of separation 1.61 J/m², with a bare work function of 4.39 eV for Nb₃Pt and Nb–O nearest across (its joined cell's furthest atom, of O, moved 1.36 Å; less sure, for a rearranged joined cell)"], "bonding": "shortest distance across 2.00 Å (Nb–O, the film's atom first); contacts within 1.17 times their covalent radii and 0.7 Å of both atoms' shortest: Nb–O 10.8 per nm² at 2.00–2.16 Å, Pt–Y 3.6 per nm² at 3.15–3.25 Å, Nb–Y 3.6 per nm² at 3.43–3.53 Å", "structure": {"cell_A": [[7.424, 0.0, 0.0], [0.0, 7.451, 0.0], [0.0, 0.0, 48.0]], "symbols": "O Y Y O O O O O O Y Y Ta Ta O O O O O O O Y Y Y Y O O O O O O O Y Y Ta Ta O O O O O O O Y Y Y Y O O O O O O O Y Y Ta Ta O O O O O O O Y Y Y Y O O O O O O O Y Y Ta Ta O O O O O O Y Y O Nb Nb Pt Nb Nb Nb Pt Nb Nb Nb Pt Nb Nb Nb Pt Nb Nb Nb Pt Nb Nb Nb Pt Nb Nb Nb Pt Nb Nb Nb Pt Nb Nb Nb Pt Nb Nb Nb Pt Nb", "substrate_atoms": 88, "positions_from_the_learned_potential_A": [[1.86, 7.44, 7.07], [1.82, 5.82, 8.35], [1.9, 1.61, 8.35], [1.86, 3.72, 9.09], [7.25, 5.87, 9.4], [3.88, 1.57, 9.39], [3.83, 5.86, 9.36], [7.31, 1.58, 9.35], [1.86, 7.45, 9.97], [3.6, 3.93, 10.62], [0.11, 3.52, 10.62], [3.77, 0.02, 10.53], [7.37, 7.42, 10.53], [5.57, 7.45, 11.3], [0.18, 1.53, 11.91], [3.53, 5.93, 11.91], [3.42, 1.3, 11.99], [0.3, 6.17, 12.0], [5.57, 3.73, 11.71], [1.85, 3.73, 11.97], [5.52, 1.73, 13.01], [5.62, 5.72, 13.01], [1.8, 1.94, 13.37], [1.91, 5.51, 13.38], [5.57, 0.0, 14.38], [1.86, 0.0, 14.48], [7.12, 2.35, 14.49], [4.02, 5.1, 14.49], [3.9, 2.2, 14.54], [7.24, 5.25, 14.54], [1.86, 3.73, 15.12], [3.71, 0.19, 15.83], [0.0, 7.26, 15.83], [3.71, 3.73, 15.83], [0.0, 3.72, 15.83], [5.57, 3.73, 16.53], [0.19, 5.25, 17.12], [3.52, 2.2, 17.12], [3.4, 5.1, 17.16], [0.31, 2.35, 17.16], [5.57, 0.0, 17.18], [1.86, 0.0, 17.28], [5.51, 5.46, 18.26], [5.62, 1.99, 18.26], [1.8, 5.72, 18.63], [1.91, 1.73, 18.63], [5.57, 3.73, 19.61], [1.86, 3.73, 19.71], [7.12, 6.08, 19.73], [4.02, 1.37, 19.73], [3.9, 5.93, 19.77], [7.24, 1.52, 19.77], [1.86, 0.0, 20.36], [3.71, 3.92, 21.06], [0.0, 3.53, 21.06], [3.71, 0.01, 21.06], [0.0, 7.44, 21.06], [5.57, 0.0, 21.77], [0.19, 1.52, 22.35], [3.52, 5.93, 22.35], [3.4, 1.37, 22.4], [0.31, 6.08, 22.4], [5.57, 3.73, 22.41], [1.86, 3.73, 22.51], [5.54, 1.8, 23.5], [5.61, 5.66, 23.48], [1.82, 1.99, 23.84], [1.89, 5.45, 23.84], [5.57, 7.45, 24.77], [1.84, 7.45, 25.07], [7.14, 2.26, 25.13], [3.97, 5.14, 25.0], [3.98, 2.29, 25.06], [7.19, 5.18, 25.06], [1.84, 3.7, 25.36], [3.82, 0.04, 26.11], [7.29, 7.45, 26.14], [3.58, 3.76, 26.35], [0.12, 3.75, 26.41], [5.56, 3.79, 27.05], [0.14, 5.58, 27.58], [3.35, 1.99, 27.51], [3.45, 5.62, 27.45], [0.31, 2.01, 27.66], [5.55, 0.02, 27.54], [5.5, 5.62, 28.81], [5.48, 1.97, 28.43], [4.01, 3.85, 29.39], [6.72, 1.17, 40.93], [4.85, 3.07, 40.93], [0.2, 3.99, 40.88], [2.07, 2.14, 39.97], [6.71, 3.06, 38.49], [1.14, 4.93, 38.49], [0.22, 0.27, 38.49], [2.07, 2.13, 37.33], [6.71, 1.2, 36.0], [4.86, 3.06, 36.0], [0.22, 3.99, 36.0], [2.07, 2.14, 34.74], [6.75, 3.04, 33.5], [1.13, 4.92, 33.41], [0.22, 0.23, 33.54], [2.03, 2.14, 32.01], [6.81, 1.27, 31.18], [4.75, 3.07, 31.17], [0.09, 4.02, 30.87], [1.89, 2.57, 28.9], [3.0, 4.9, 40.93], [1.14, 6.79, 40.93], [3.91, 0.27, 40.88], [5.79, 5.86, 39.97], [3.0, 6.78, 38.49], [4.86, 1.21, 38.49], [3.93, 3.99, 38.49], [5.78, 5.85, 37.33], [3.0, 4.92, 36.0], [1.15, 6.78, 36.0], [3.93, 0.27, 36.0], [5.78, 5.84, 34.73], [2.97, 6.81, 33.45], [4.84, 1.18, 33.52], [3.95, 4.02, 33.54], [5.83, 5.92, 32.07], [2.91, 4.9, 31.05], [1.22, 6.86, 30.95], [4.01, 0.28, 31.0], [1.83, 5.12, 28.49]], "relaxed_positions_A": [[1.86, 7.44, 7.07], [1.82, 5.82, 8.35], [1.9, 1.61, 8.35], [1.86, 3.72, 9.09], [7.25, 5.87, 9.4], [3.88, 1.57, 9.39], [3.83, 5.86, 9.36], [7.31, 1.58, 9.35], [1.86, 7.45, 9.97], [3.6, 3.93, 10.62], [0.11, 3.52, 10.62], [3.77, 0.02, 10.53], [7.37, 7.42, 10.53], [5.57, 7.45, 11.3], [0.18, 1.53, 11.91], [3.53, 5.93, 11.91], [3.42, 1.3, 11.99], [0.3, 6.17, 12.0], [5.57, 3.73, 11.71], [1.85, 3.73, 11.97], [5.52, 1.73, 13.01], [5.62, 5.72, 13.01], [1.8, 1.94, 13.37], [1.91, 5.51, 13.38], [5.57, 0.0, 14.38], [1.86, 0.0, 14.48], [7.12, 2.35, 14.49], [4.02, 5.1, 14.49], [3.9, 2.2, 14.54], [7.24, 5.25, 14.54], [1.86, 3.73, 15.12], [3.71, 0.19, 15.83], [0.0, 7.26, 15.83], [3.71, 3.73, 15.83], [0.0, 3.72, 15.83], [5.57, 3.73, 16.53], [0.19, 5.25, 17.12], [3.52, 2.2, 17.12], [3.4, 5.1, 17.16], [0.31, 2.35, 17.16], [5.57, 0.0, 17.18], [1.86, 0.0, 17.28], [5.51, 5.46, 18.26], [5.62, 1.99, 18.26], [1.8, 5.72, 18.63], [1.91, 1.73, 18.63], [5.57, 3.73, 19.61], [1.86, 3.73, 19.71], [7.12, 6.08, 19.73], [4.02, 1.37, 19.73], [3.9, 5.93, 19.77], [7.24, 1.52, 19.77], [1.86, 0.0, 20.36], [3.71, 3.92, 21.06], [0.0, 3.53, 21.06], [3.71, 0.01, 21.06], [0.0, 7.44, 21.06], [5.57, 0.0, 21.77], [0.19, 1.52, 22.35], [3.52, 5.93, 22.35], [3.4, 1.37, 22.4], [0.31, 6.08, 22.4], [5.57, 3.73, 22.41], [1.86, 3.73, 22.51], [5.53, 1.8, 23.52], [5.6, 5.66, 23.5], [1.83, 2.01, 23.87], [1.89, 5.44, 23.86], [5.56, 7.45, 24.75], [1.86, 7.45, 25.05], [7.18, 2.27, 25.02], [3.96, 5.19, 25.04], [3.94, 2.26, 25.07], [7.21, 5.2, 25.02], [1.86, 3.73, 25.41], [3.83, -0.04, 26.12], [7.3, 7.46, 26.09], [3.6, 3.74, 26.43], [0.1, 3.74, 26.4], [5.6, 3.73, 27.0], [0.24, 5.57, 27.52], [3.42, 1.97, 27.58], [3.53, 5.49, 27.55], [0.23, 1.96, 27.5], [5.57, 0.01, 27.49], [5.71, 5.68, 28.78], [5.51, 1.91, 28.54], [4.81, 3.83, 29.58], [7.62, 1.23, 41.05], [5.76, 3.12, 41.05], [1.11, 4.05, 41.0], [2.98, 2.19, 40.09], [7.62, 3.12, 38.61], [2.05, 4.99, 38.62], [1.12, 0.32, 38.61], [2.98, 2.18, 37.45], [7.62, 1.25, 36.12], [5.77, 3.12, 36.12], [1.13, 4.05, 36.12], [2.99, 2.18, 34.86], [7.63, 3.07, 33.63], [2.02, 4.99, 33.54], [1.13, 0.31, 33.6], [2.97, 2.16, 32.15], [7.62, 1.24, 31.15], [5.87, 3.21, 31.25], [1.1, 4.0, 30.99], [1.76, 2.49, 28.68], [3.91, 4.95, 41.05], [2.04, 6.85, 41.05], [4.82, 0.33, 41.0], [6.69, 5.92, 40.09], [3.9, 6.84, 38.61], [5.76, 1.26, 38.62], [4.84, 4.05, 38.61], [6.69, 5.91, 37.45], [3.9, 4.98, 36.12], [2.06, 6.84, 36.12], [4.84, 0.32, 36.12], [6.69, 5.91, 34.86], [3.89, 6.81, 33.58], [5.76, 1.24, 33.59], [4.83, 4.05, 33.66], [6.74, 5.91, 32.15], [3.81, 4.87, 31.18], [2.1, 6.88, 31.07], [4.85, 0.28, 31.15], [1.85, 5.03, 28.59]], "largest_force_eV_per_A": 0.041}, "notes_on_the_results": {"warnings": ["Y₃TaO₇'s bare levels, and so the dipole, are those of its partly filled plane, and may be far from a real surface's. So may the line-up, where the crystals hardly bond.", "The joined cell has rearranged, moving an atom of Nb in Nb₃Pt by 3.0 Å, and another search could end elsewhere."]}, "run_times": ["structure search with the learned potential PET-MAD and D3 (128 atoms): 310 s on 16 vCPUs (AMD EPYC).", "r²SCAN+rVV10 potentials and edges of a bulk crystal in our DFT code (22 atoms): 15 s on 16 vCPUs (AMD EPYC).", "HSE06 band edges of a bulk crystal in our DFT code (22 atoms): 13 s on 60 vCPUs (AMD EPYC).", "r²SCAN+rVV10 relaxation of a slab in our DFT code, 6 runs (40 to 128 atoms): 75 to 1,271 s each on 16 vCPUs (AMD EPYC, Intel Xeon).", "r²SCAN+rVV10 single point of a slab in our DFT code, 5 runs (40 to 128 atoms): 46 to 399 s each on 16 vCPUs (Intel Xeon)."]}